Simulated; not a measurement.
{"material": "amorphous Ge₁₈Sb₁₂Se₇₀", "family": "chalcogenide glasses", "design": {"Ge": 18, "As": 0, "Sb": 12, "Si": 0, "Ga": 0, "chalcogens": {"Se": 100}}, "nominal_atomic_percent": {"Ge": 18, "Sb": 12, "Se": 70.0}, "method": "One small cell of this glass, which a learned potential quenched from the melt. r²SCAN-D3 in the DFT code relaxed the atoms without spin, in a cell whose volume the potential had set, and HSE06 was run on the result. A gap lies between a cell's highest filled and lowest empty levels at Γ. The gap without tail states leaves about four orbitals per hundred atoms out of each band. The formation energy is from the elements' crystals, with no correction. The quench is many orders of magnitude faster than any real melt's, and the glass has no hydrogen or pores, so a deposited film may be denser or lighter. This composition may crystallise or unmix when it is really melted. In tests r²SCAN-D3 lowered the potential's resting cells by 20 to 75 meV/atom, so the potential's structures are approximate.", "check_against_measurements": "None of these values has been checked against measurements.", "atoms_in_the_cell": {"Ge": 15, "Sb": 10, "Se": 57}, "shows_crystalline_order": false, "formation_energy_ev_per_atom": -0.158, "relaxation": {"converged": true, "steps": 22, "energy_change_ev": -2.52, "largest_force_left_ev_per_angstrom": 0.051}, "structure_from_the_learned_potential": {"cubic_cell_side_angstrom": 13.738, "positions_angstrom": {"Ge": [[6.497, 9.26, 7.837], [0.891, 10.841, 7.786], [3.137, 12.171, 0.722], [1.305, 9.171, 0.053], [6.708, 1.624, 6.335], [13.046, 7.711, 11.994], [9.601, 4.656, 10.565], [12.862, 5.617, 5.41], [11.48, 11.522, 9.312], [8.086, 13.722, 13.466], [3.754, 2.257, 8.339], [5.836, 10.916, 13.225], [9.733, 1.067, 5.831], [3.365, 8.791, 6.065], [11.326, 4.969, 7.996]], "Sb": [[13.614, 4.414, 13.602], [5.409, 0.522, 2.266], [13.045, 2.008, 3.661], [7.008, 8.131, 1.616], [2.554, 2.006, 12.78], [11.181, 0.349, 0.838], [4.295, 12.465, 7.924], [7.969, 4.019, 0.128], [10.841, 8.599, 4.51], [0.578, 0.771, 9.434]], "Se": [[1.503, 12.1, 9.739], [4.982, 0.637, 9.552], [6.292, 6.951, 8.457], [10.033, 5.263, 12.828], [11.577, 10.466, 2.791], [5.176, 3.388, 6.791], [5.579, 9.559, 5.667], [11.913, 0.012, 8.695], [11.948, 1.957, 6.03], [10.541, 5.151, 5.739], [9.832, 12.453, 5.357], [13.38, 5.507, 11.221], [7.423, 3.683, 10.24], [6.035, 1.183, 13.555], [11.062, 3.121, 9.462], [10.091, 6.559, 9.233], [1.213, 9.014, 11.416], [13.65, 5.286, 7.636], [6.62, 5.562, 1.754], [3.828, 11.756, 12.241], [7.728, 11.82, 12.123], [8.11, 2.187, 4.478], [0.967, 11.288, 1.064], [11.01, 2.594, 2.147], [13.674, 1.936, 12.706], [5.236, 11.521, 1.863], [5.747, 13.243, 5.817], [2.345, 9.013, 8.179], [2.812, 0.696, 1.55], [4.617, 7.055, 10.096], [1.872, 1.311, 7.199], [2.22, 6.903, 2.515], [1.474, 11.889, 5.714], [13.174, 7.8, 0.637], [6.202, 8.59, 12.899], [10.298, 6.742, 2.734], [0.281, 4.429, 3.707], [2.971, 3.714, 10.084], [8.498, 1.351, 7.87], [2.9, 5.86, 9.024], [13.279, 7.855, 4.816], [12.429, 9.963, 7.809], [4.14, 6.272, 3.711], [6.348, 4.806, 11.996], [9.109, 11.435, 8.995], [11.809, 11.077, 11.638], [2.175, 10.058, 4.411], [3.219, 6.414, 5.876], [9.552, 8.182, 1.049], [8.942, 13.119, 1.831], [9.888, 1.18, 12.467], [5.683, 10.799, 9.422], [11.872, 12.309, 4.207], [3.305, 8.197, 0.863], [11.017, 8.859, 11.407], [2.468, 4.359, 0.085], [8.87, 9.573, 7.606]]}}, "structure_relaxed_by_dft": {"cubic_cell_side_angstrom": 13.738, "positions_angstrom": {"Ge": [[6.424, 9.467, 7.677], [0.899, 10.687, 7.791], [2.94, 11.726, 1.125], [1.037, 9.406, 0.399], [6.502, 1.837, 6.135], [13.228, 7.6, 12.211], [9.589, 4.571, 10.536], [12.973, 5.715, 5.349], [11.589, 11.197, 9.306], [8.186, 13.537, 13.292], [3.646, 2.418, 8.222], [5.868, 10.837, 13.385], [9.466, 1.308, 5.699], [3.344, 8.993, 5.645], [11.346, 5.104, 7.993]], "Sb": [[0.237, 4.334, 0.065], [5.732, 0.331, 2.01], [12.924, 2.0, 3.71], [7.118, 8.024, 1.693], [2.592, 1.556, 12.962], [11.127, 0.518, 0.997], [4.232, 12.613, 7.658], [8.047, 3.876, 0.155], [11.022, 8.751, 4.705], [0.522, 0.547, 9.326]], "Se": [[1.589, 11.963, 9.701], [4.897, 0.748, 9.34], [6.422, 7.269, 8.629], [10.108, 5.081, 12.78], [10.963, 10.556, 2.841], [4.952, 3.575, 6.611], [5.587, 9.769, 5.451], [12.048, 13.33, 8.326], [11.736, 1.97, 6.01], [10.639, 5.357, 5.705], [9.401, 12.701, 5.346], [13.477, 5.377, 11.444], [7.419, 3.606, 10.309], [6.093, 0.963, 13.245], [11.075, 3.146, 9.304], [9.958, 6.539, 9.231], [1.476, 8.839, 11.866], [13.651, 5.462, 7.629], [6.877, 5.443, 1.857], [3.827, 11.638, 12.541], [7.88, 11.459, 12.263], [7.93, 2.594, 4.361], [0.494, 11.666, 0.69], [11.026, 2.847, 2.154], [13.735, 1.839, 12.962], [5.95, 11.456, 1.99], [5.574, 13.499, 5.504], [2.613, 9.068, 7.887], [2.986, 0.494, 1.688], [4.638, 7.149, 10.135], [1.793, 1.357, 7.134], [2.427, 6.612, 1.969], [1.184, 11.977, 5.842], [13.176, 7.71, 0.88], [6.055, 8.482, 13.105], [9.906, 6.979, 3.149], [0.476, 4.22, 3.964], [3.093, 3.787, 10.073], [8.235, 1.487, 7.733], [2.855, 5.968, 9.202], [13.479, 7.848, 4.51], [12.663, 9.436, 8.151], [4.134, 6.086, 3.443], [6.388, 4.701, 12.119], [9.22, 11.081, 9.091], [11.877, 10.949, 11.676], [1.973, 10.376, 4.22], [3.107, 6.639, 5.491], [9.634, 8.106, 1.083], [8.828, 13.272, 1.819], [10.009, 1.025, 12.406], [5.821, 11.163, 9.175], [11.528, 12.282, 4.368], [3.007, 9.014, 1.773], [11.188, 8.72, 11.535], [2.854, 3.992, 13.731], [8.778, 9.702, 7.205]]}}, "run_times": ["a learned potential's quench at 0.5 K/ps in LAMMPS, 4 melts to a run, 4 runs (400 atoms): 5,717 to 5,793 s each on 4 vCPUs (AMD EPYC).", "a learned potential's quench of 6 small cells in LAMMPS (80 atoms): 212 s on 4 vCPUs (AMD EPYC).", "r²SCAN-D3 relaxation, 6 runs (80 to 83 atoms): 244 to 611 s each on 16 vCPUs (AMD EPYC, Intel Xeon).", "r²SCAN-D3 single point, 6 runs (80 to 83 atoms): 11 to 27 s each on 16 vCPUs (AMD EPYC, Intel Xeon).", "HSE06 single point, 6 runs (80 to 83 atoms): 34 to 120 s each on 16 vCPUs (AMD EPYC, Intel Xeon)."]}